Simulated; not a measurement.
{"film": "amorphous In–Ga oxide (In:Ga = 1:5)", "defect": "an added H₂ molecule", "series": "H₂ molecules in amorphous In–Ga oxide (In:Ga = 1:5), from site to site", "method": "Plane-wave PAW DFT in our DFT code, at the one k-point (¼, ¼, ¼) and at the film's own fixed lattice. r²SCAN found the structures, with the middle of a smooth cutoff at 330 eV in the searches and then at 540 eV. HSE06, DD-PBE0 and HISS are single points at those structures, at 510 eV. DD-PBE0 has 1/ε∞ = 0.298 of exact exchange, by the film's calculated ε∞, and HISS is a double range-separated hybrid. An even number of electrons was relaxed without spin, and then tested for a lower magnetic state in r²SCAN, but in the hybrids only at saddles with a narrow gap. \"HSE06, relaxed\" is no single point, but has each structure converged again in HSE06. At each charge DFT relaxed starting structures about the site, and for a full shell that stayed there a learned potential proposed more. The lowest form at the site was taken, which needn't be the lowest in the cell. Where hops were searched, it then settled, step by step, into any lower minimum that it reaches with its electrons kept, either over less than 0.2 eV or, if that minimum is no hop away, by a way no higher than its lowest hop. Values are for the settled form unless they say otherwise. Only intact H₂ was searched, and a split pair may lie lower. Its turning is treated as a harmonic vibration, which is crude in a wide void. A hop moves an O or H by over 1.5 Å to another site, or changes what an H is bonded to. It keeps any trapped electrons at every minimum and saddle on its way, and in r²SCAN has a barrier back of at least 0.15 eV. Its barrier is r²SCAN's highest saddle over the start, with no zero-point energy or correction for images. Where it has several, those within 0.1 eV of that one were tested too, and some lower ones, as where its prefactor is large. Its rate adds the waiting time over any of them that lengthens the wait by a quarter or more in some method. An untested one may still be the slowest. A rate is along that one way, and counts no time in any minimum but the start. A hop's end may fall further. A single hop may be undone, so these aren't the activation energies of diffusion. Climbing-image nudged elastic bands (NEBs) ran towards the likeliest neighbouring minima. A saddle was sought at each hump, and any that converged was relaxed down both sides, until saddles, or NEBs with no hump, joined the two ends, or a few rounds had run. The lowest hops found are given, with each sort of end in turn. Rates are from harmonic transition-state theory with quantum modes and no thermal expansion, times Skodje and Truhlar's tunnelling factor for a parabolic barrier. A prefactor is one saddle's rate divided by exp(−barrier/kT), so it includes the zero-point energy, which the barrier leaves out. Every method's rate has r²SCAN's prefactor, in which any other mode within 15 cm⁻¹ of zero counts as 15. The modes are the whole cell's, at the lower cutoff. Structures and charges are r²SCAN's. In, Ga and Zn count as bonded to O within 2.65, 2.35 and 2.5 Å, and to H within 2.45, 2.2 and 2.25. A bond to O is broken or made if it passes that by 0.15 Å on both sides. Coordinates are in Å from the O, the vacant site, the H or the middle of two H.", "film's_making": "The film is modelled by 8 cubic, periodic and stoichiometric cells of 180 atoms, with no surface and no hydrogen of their own. A learned potential cooled each from a melt, at 10 K/ps from 1,900 to 700 K, at no pressure. r²SCAN relaxed the cells to zero pressure, though a cube keeps a shear stress of about 1 GPa, and aged them: it put a vacancy (neutral, and +2) or a proton at each O, or a hydride beside each metal atom, relaxed, undid that and relaxed again, and kept any form that was over 0.04 eV lower with no O–O or metal–metal bond. A wider search can still find lower ones. A sputtered or ALD film isn't made so, and its structure may differ.", "known_errors": "At 34 sites r²SCAN's search was repeated with twice the effort and another seed. Of their 50 lowest barriers, 37 stayed within 0.05 eV. The rest moved by a median of 24%, and three several-fold, mostly as the defect began in another form. At the full cutoff and with opposite finite differences, 12 hops' r²SCAN prefactors moved by 0.08 of a decade (root mean square; 20%), but the harmonic approximation itself wasn't tested. Converged again in cells eight times as large, in r²SCAN at the lower cutoff, 61 barriers moved by 0.10 eV (root mean square; 12% of their mean), and most where the defect rearranges the film widely. Nine more had saddles whose filled level lay over r²SCAN's conduction edge or within 0.3 eV of it, and at least four of those ionised. Even with their electrons kept at the defect, the nine fell by 25% on average (17% in HSE06 at those structures), and two by over 75%. At the same structures, 31 r²SCAN barriers differed in VASP by 0.05 eV (root mean square; 6%). Against the RPA at the same structures, 36 barriers of defects with H were on average 12% lower in r²SCAN, and 7 to 8% in HSE06 and DD-PBE0, while HISS's scattered by 12%. For 24 of bare vacancies, the root mean square difference was 5% in HSE06 and DD-PBE0, 10% in r²SCAN and 14% in HISS.", "lab_check": "We found no measured barrier or rate that is known to be this defect's, so these values are unchecked. Models of films' anneals and transistors' drift that were built on like calculations have missed their tests against measurements.", "cell": {"atoms": "In12 Ga60 O108", "side_Å": 12.97, "film's_density_g/cm³": 5.5}, "site": "cell 1, site 157, an O that was chosen beside its cell's widest void", "charges": [{"charge": "0", "start": {"hydrogen_is": "H₂", "hydrogen": [{"nearest_O_Å": 2.407, "other_H_Å": 0.75, "Bader_charge_e": -0.07}, {"nearest_O_Å": 2.075, "other_H_Å": 0.75, "Bader_charge_e": 0.06}]}, "search": "33 relaxations at neighbouring places, 22 NEBs and 27 saddles", "hops": [{"hop": "H₂ moves to another place", "saddles_on_the_way": 2, "H_moves_Å": [4.81, 4.3], "film's_change": {"furthest_move": "O by 0.16 Å"}, "saddle": {"its_unstable_mode_moves_most": "H", "hydrogen": [{"nearest_O_Å": 2.125, "other_H_Å": 0.741, "Bader_charge_e": -0.04}, {"nearest_O_Å": 2.01, "other_H_Å": 0.741, "Bader_charge_e": 0.01}], "atoms_within_3.5_Å_of_the_moving_H_xyz": "H 0.00 0.00 0.00; H 0.60 0.34 0.27; O -1.89 0.59 -0.76; O -1.13 -1.86 0.06; Ga 0.60 -2.13 0.74; Ga -0.86 2.20 -0.62; O 0.77 1.99 -1.47; O 1.04 -1.06 2.17; O 1.84 1.73 1.04; O 1.43 -2.18 -0.88; Ga -2.67 -0.76 0.45; In -0.62 -2.02 -1.93; Ga 2.08 0.42 2.46; Ga 2.58 2.03 -0.62; O 0.37 -0.81 -3.25; O -1.91 2.74 0.89", "imaginary_wavenumber_cm⁻¹": 114}, "end": {"hydrogen_is": "H₂", "hydrogen": [{"nearest_O_Å": 2.358, "other_H_Å": 0.747, "Bader_charge_e": -0.07}, {"nearest_O_Å": 2.203, "other_H_Å": 0.747, "Bader_charge_e": 0.05}]}, "end_over_the_start_eV": {"r²SCAN": 0.23, "HSE06": 0.22, "DD-PBE0": 0.22, "HISS": 0.21, "HSE06, relaxed": 0.22}, "barrier_eV": {"r²SCAN": 0.56, "HSE06": 0.53, "DD-PBE0": 0.53, "HISS": 0.53, "HSE06, relaxed": 0.53}, "barrier's_range_across_methods": {"eV": 0.03, "percent_of_their_mean": 5}, "zero-point_change_eV": 0.03, "rates": {"100 °C": {"prefactor_THz": 2.3, "log10_of_the_rate_per_second": {"r²SCAN": 4.9, "HSE06": 5.2, "DD-PBE0": 5.2, "HISS": 5.2, "HSE06, relaxed": 5.2}, "range_in_decades": 0.4, "H's_rate_over_D's": 1.0}, "250 °C": {"prefactor_THz": 2.9, "log10_of_the_rate_per_second": {"r²SCAN": 7.1, "HSE06": 7.4, "DD-PBE0": 7.4, "HISS": 7.4, "HSE06, relaxed": 7.4}, "range_in_decades": 0.3, "H's_rate_over_D's": 1.1}, "400 °C": {"prefactor_THz": 3.2, "log10_of_the_rate_per_second": {"r²SCAN": 8.3, "HSE06": 8.5, "DD-PBE0": 8.6, "HISS": 8.5, "HSE06, relaxed": 8.5}, "range_in_decades": 0.2, "H's_rate_over_D's": 1.1}}}, {"hop": "from H₂ to one H on metal and a hydroxyl", "saddles_on_the_way": 1, "H_moves_Å": [0.96, 0.65], "film's_change": {"furthest_move": "O by 0.50 Å"}, "saddle": {"its_unstable_mode_moves_most": "H", "hydrogen": [{"nearest_O_Å": 1.266, "next_O_Å": 2.51, "between_those_O_Å": 2.86, "nearest_O's_metals": "Ga at 1.90 Å (4 O), Ga at 2.00 Å (5 O), Ga at 2.16 Å (5 O)", "other_H_Å": 0.994, "Bader_charge_e": 0.4}, {"nearest_O_Å": 2.248, "its_metals": "Ga at 1.86 Å (5 O)", "other_H_Å": 0.994, "Bader_charge_e": -0.42}], "atoms_within_3.5_Å_of_the_moving_H_xyz": "H 0.00 0.00 0.00; H 0.23 -0.63 -0.74; O -0.41 0.94 0.75; Ga -1.47 1.50 -0.72; O -2.19 -0.15 -1.20; Ga 1.34 1.62 1.44; Ga -0.82 -1.26 -2.14; O 1.02 0.01 2.44; Ga -0.80 -0.02 2.64; O -1.76 -1.41 1.84; O -0.32 2.22 -1.95; Ga -0.88 -2.74 0.84; O 0.83 -2.69 1.52; O -1.31 -2.77 -0.92; O 2.71 -1.66 -0.61; O 2.97 1.16 0.66; O 1.42 3.16 0.36", "imaginary_wavenumber_cm⁻¹": 874}, "end": {"hydrogen_is": "one H on metal and a hydroxyl", "hydrogen": [{"nearest_O_Å": 0.996, "next_O_Å": 2.35, "between_those_O_Å": 2.41, "nearest_O's_metals": "Ga at 1.93 Å (4 O), Ga at 2.04 Å (5 O)", "other_H_Å": 1.505, "Bader_charge_e": 0.57}, {"nearest_O_Å": 2.43, "its_metals": "Ga at 1.64 Å (5 O)", "other_H_Å": 1.505, "Bader_charge_e": -0.48}]}, "end_over_the_start_eV": {"r²SCAN": 0.48, "HSE06": 0.36, "DD-PBE0": 0.34, "HISS": 0.33, "HSE06, relaxed": 0.37}, "barrier_eV": {"r²SCAN": 0.72, "HSE06": 0.71, "DD-PBE0": 0.73, "HISS": 0.8, "HSE06, relaxed": 0.71}, "barrier's_range_across_methods": {"eV": 0.09, "percent_of_their_mean": 12}, "zero-point_change_eV": -0.03, "rates": {"100 °C": {"prefactor_THz": 52.0, "log10_of_the_rate_per_second": {"r²SCAN": 4.0, "HSE06": 4.1, "DD-PBE0": 3.9, "HISS": 2.9, "HSE06, relaxed": 4.1}, "range_in_decades": 1.2, "H's_rate_over_D's": 2.8}, "250 °C": {"prefactor_THz": 25.0, "log10_of_the_rate_per_second": {"r²SCAN": 6.5, "HSE06": 6.6, "DD-PBE0": 6.4, "HISS": 5.7, "HSE06, relaxed": 6.5}, "range_in_decades": 0.9, "H's_rate_over_D's": 2.3}, "400 °C": {"prefactor_THz": 16.0, "log10_of_the_rate_per_second": {"r²SCAN": 7.8, "HSE06": 7.9, "DD-PBE0": 7.8, "HISS": 7.2, "HSE06, relaxed": 7.9}, "range_in_decades": 0.7, "H's_rate_over_D's": 2.1}}}, {"hop": "from H₂ to one H on metal and a hydroxyl", "saddles_on_the_way": 1, "H_moves_Å": [1.3, 0.69], "film's_change": {"furthest_move": "O by 0.83 Å", "move_over_0.5_Å": "1 O", "bonds_broken": "1 Ga–O"}, "saddle": {"its_unstable_mode_moves_most": "H", "hydrogen": [{"nearest_O_Å": 1.35, "next_O_Å": 2.43, "between_those_O_Å": 2.64, "nearest_O's_metals": "Ga at 1.88 Å (4 O), Ga at 1.94 Å (5 O)", "its_metals": "Ga at 2.16 Å (5 O)", "other_H_Å": 0.914, "Bader_charge_e": 0.35}, {"nearest_O_Å": 2.258, "its_metals": "Ga at 1.82 Å (5 O)", "other_H_Å": 0.914, "Bader_charge_e": -0.36}], "atoms_within_3.5_Å_of_the_moving_H_xyz": "H 0.00 0.00 0.00; H 0.02 -0.88 0.24; O -0.20 1.31 -0.28; Ga -1.19 -1.52 -0.96; Ga -1.76 1.18 0.76; O -0.44 -0.28 -2.37; Ga 0.51 1.35 -2.08; O -2.50 -0.42 0.13; O -1.03 1.17 2.48; O 2.30 -1.86 0.58; O 2.90 0.90 -0.59; O 0.21 -2.75 -1.50; Ga 0.85 1.43 2.71; O 2.49 0.94 1.88; Ga 2.26 2.34 0.45; Ga 3.29 -0.35 0.83; O -1.64 -3.00 0.30", "imaginary_wavenumber_cm⁻¹": 671}, "end": {"hydrogen_is": "one H on metal and a hydroxyl", "hydrogen": [{"nearest_O_Å": 1.0, "next_O_Å": 2.39, "between_those_O_Å": 2.64, "nearest_O's_metals": "Ga at 1.94 Å (4 O), Ga at 2.07 Å (5 O)", "other_H_Å": 1.4, "Bader_charge_e": 0.55}, {"nearest_O_Å": 2.366, "its_metals": "Ga at 1.62 Å (5 O)", "other_H_Å": 1.4, "Bader_charge_e": -0.46}]}, "end_over_the_start_eV": {"r²SCAN": 0.52, "HSE06": 0.45, "DD-PBE0": 0.45, "HISS": 0.5, "HSE06, relaxed": 0.44}, "barrier_eV": {"r²SCAN": 0.81, "HSE06": 0.83, "DD-PBE0": 0.86, "HISS": 0.96, "HSE06, relaxed": 0.83}, "barrier's_range_across_methods": {"eV": 0.15, "percent_of_their_mean": 17}, "zero-point_change_eV": 0.0, "rates": {"100 °C": {"prefactor_THz": 4.0, "log10_of_the_rate_per_second": {"r²SCAN": 1.7, "HSE06": 1.4, "DD-PBE0": 0.9, "HISS": -0.3, "HSE06, relaxed": 1.4}, "range_in_decades": 2.0, "H's_rate_over_D's": 1.8}, "250 °C": {"prefactor_THz": 2.8, "log10_of_the_rate_per_second": {"r²SCAN": 4.7, "HSE06": 4.4, "DD-PBE0": 4.1, "HISS": 3.2, "HSE06, relaxed": 4.5}, "range_in_decades": 1.4, "H's_rate_over_D's": 1.8}, "400 °C": {"prefactor_THz": 2.2, "log10_of_the_rate_per_second": {"r²SCAN": 6.3, "HSE06": 6.1, "DD-PBE0": 5.9, "HISS": 5.2, "HSE06, relaxed": 6.1}, "range_in_decades": 1.1, "H's_rate_over_D's": 1.7}}}]}], "note_on_the_runs": "A run of rough relaxations has up to four, with the time of all and the steps of the longest.", "run_times": ["rough r²SCAN relaxations of a search, in our DFT code, 9 runs (182 atoms): 92 to 1,093 s each on 4 vCPUs (AMD EPYC, Intel Xeon).", "rough r²SCAN bands, with their saddles and descents, in our DFT code, 22 runs (182 atoms): 292 to 8,476 s each on 4 vCPUs (AMD EPYC, Intel Xeon).", "r²SCAN saddle search and single point, in our DFT code, 3 runs (182 atoms): 191 to 200 s each on 8 vCPUs (AMD EPYC).", "single points in HSE06, DD-PBE0, HISS, with the search for lower states, in our DFT code, 6 runs (182 atoms): 51 to 65 s each on one H100.", "HSE06 saddle search and single point, in our DFT code, 3 runs (182 atoms): 27 to 35 s each on one H100.", "r²SCAN relaxation and single point, in our DFT code, 3 runs (182 atoms): 205 to 418 s each on 8 vCPUs (AMD EPYC, Intel Xeon).", "HSE06 relaxation and single point, in our DFT code, 3 runs (182 atoms): 29 to 33 s each on one H100.", "the whole cell's rough r²SCAN force constants, by finite differences, in our DFT code, 5 runs (182 atoms): 195 to 254 s each on one H100.", "single points in r²SCAN, HSE06, DD-PBE0, HISS, with the search for lower states, in our DFT code, 2 runs (182 atoms): 43 to 45 s each on one H100."]}